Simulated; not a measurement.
{"series": "Sb clusters on monolayer MoS₂", "what_changes": "the number of atoms", "about": "These values are gathered from the members' own records, and the series may have further members that aren't given here. A pair of members is compared in the methods that have both. The methods disagree on it if two put it in opposite orders, each by more than any stated margin, and it's otherwise too close to tell if one is within that margin. Signs are counted likewise. A percentage is null where the mean size is within the margin. Agreement between methods doesn't show that they're right.", "quantities": [{"quantity": "heaped less flat, for the whole cluster (positive if flat is lower), in eV", "methods_and_checks": ["Slab DFT in our DFT code, on the lowest flat and heaped clusters that a search with learned potentials and DFT found. Each semilocal method relaxed those, and any hybrid's or VASP's values are single points. A positive binding is a gain. One that breaks or much stretches a bond of the slab counts as reacted, and is used only where no other was found, or where most clusters react. A cluster is heaped if an atom sits on top of others, or stands over 1.2 Å above one and clearly further from the slab, so an upright one counts. Any other is called flat, and can be tilted, puckered or even three-dimensional. Either may be a saddle. This method missed our own marks against measurements. In r²SCAN+rVV10, dimers' binding on metals had a median error of 47% (0.09 eV; always guessing the measured median gives 34%), too strong in 6 of 14, with the right sign in 10 of 11 changes over 0.1 eV. Lone atoms' binding, nearly all on metals, had a median error of 26% (0.53 eV; always guessing the measured median gives 15%), too strong in 21 of 26, with the right sign in 48 of 62 changes over 0.1 eV. Whether the flat cluster of six is the lower gave the observed wetting in 50 of 59 pairs, and wrongly said 'wets' in 9 and 'does not wet' in 0, while guessing that metals alone are wetted gets 50. No nitride, silica or passivated face was among these. The search can miss a form's lowest cluster, and the slab, its mesh or a sheet's cell can be too small. A search of twice the effort from another seed, on 25 random pairs whose surface mostly stays intact, ended over 0.1 eV lower for 8 of 129 structures and as much higher for 1 (by at most 1.2 eV, or 11% of that one's binding against free atoms). It found 6 forms that the first hadn't, and missed 3. With a denser mesh (and a metal one layer thicker) or a wider sheet, the binding per atom of 12 clusters of four against free atoms moved by at most 0.09 eV (2%). Heaped less flat moved by at most 0.11 eV (10% of its mean size), but for one case whose new search missed the lowest heap, by 2.0 eV."], "members": [{"member": "2 atoms", "r²SCAN+rVV10": 0.06, "PBEsol": 0.04, "HSE06+D3(BJ)": 0.15}, {"member": "3 atoms", "r²SCAN+rVV10": 1.2, "PBEsol": 1.08, "rev-vdW-DF2": 1.09}, {"member": "4 atoms", "r²SCAN+rVV10": -1.63, "PBEsol": -1.87, "rev-vdW-DF2": -1.67, "HSE06+D3(BJ)": -1.55}, {"member": "5 atoms", "r²SCAN+rVV10": -0.91, "PBEsol": -1.01, "rev-vdW-DF2": -0.79}, {"member": "6 atoms", "note": "Its flat form's atoms differ in height by 1.1 Å, so that form isn't a level layer.", "r²SCAN+rVV10": -1.89, "PBEsol": -1.86, "rev-vdW-DF2": -1.61, "HSE06+D3(BJ)": -1.85}], "agreement": {"margin": 0.05, "all methods": {"on_each_member's_sign": {"agree": 4, "disagree": 0, "too_close_to_tell": 1}, "on_each_pair's_order": {"agree": 9, "disagree": 1}}, "PBEsol against r²SCAN+rVV10": {"on_each_member's_sign": {"agree": 4, "disagree": 0, "too_close_to_tell": 1}, "on_each_pair's_order": {"agree": 9, "disagree": 0, "too_close_to_tell": 1}, "mean_difference": -0.09, "mean_absolute_difference_as_percent_of_the_mean_size": 9.0, "mean_absolute_difference_in_changes_between_members_as_percent_of_their_mean_size": 8.1}, "rev-vdW-DF2 against r²SCAN+rVV10": {"on_each_member's_sign": {"agree": 4, "disagree": 0}, "on_each_pair's_order": {"agree": 5, "disagree": 1}, "mean_difference": 0.0625, "mean_absolute_difference_as_percent_of_the_mean_size": 9.8, "mean_absolute_difference_in_changes_between_members_as_percent_of_their_mean_size": 13.3}, "HSE06+D3(BJ) against r²SCAN+rVV10": {"on_each_member's_sign": {"agree": 3, "disagree": 0}, "on_each_pair's_order": {"agree": 3, "disagree": 0}, "mean_difference": 0.07, "mean_absolute_difference_as_percent_of_the_mean_size": 5.9, "mean_absolute_difference_in_changes_between_members_as_percent_of_their_mean_size": 2.6}}}, {"quantity": "binding of the last atom, against a lone adatom, in eV", "methods_and_checks": ["Slab DFT in our DFT code, on the lowest flat and heaped clusters that a search with learned potentials and DFT found. Each semilocal method relaxed those, and any hybrid's or VASP's values are single points. A positive binding is a gain. One that breaks or much stretches a bond of the slab counts as reacted, and is used only where no other was found, or where most clusters react. A cluster is heaped if an atom sits on top of others, or stands over 1.2 Å above one and clearly further from the slab, so an upright one counts. Any other is called flat, and can be tilted, puckered or even three-dimensional. Either may be a saddle. This method missed our own marks against measurements. In r²SCAN+rVV10, dimers' binding on metals had a median error of 47% (0.09 eV; always guessing the measured median gives 34%), too strong in 6 of 14, with the right sign in 10 of 11 changes over 0.1 eV. Lone atoms' binding, nearly all on metals, had a median error of 26% (0.53 eV; always guessing the measured median gives 15%), too strong in 21 of 26, with the right sign in 48 of 62 changes over 0.1 eV. Whether the flat cluster of six is the lower gave the observed wetting in 50 of 59 pairs, and wrongly said 'wets' in 9 and 'does not wet' in 0, while guessing that metals alone are wetted gets 50. No nitride, silica or passivated face was among these. The search can miss a form's lowest cluster, and the slab, its mesh or a sheet's cell can be too small. A search of twice the effort from another seed, on 25 random pairs whose surface mostly stays intact, ended over 0.1 eV lower for 8 of 129 structures and as much higher for 1 (by at most 1.2 eV, or 11% of that one's binding against free atoms). It found 6 forms that the first hadn't, and missed 3. With a denser mesh (and a metal one layer thicker) or a wider sheet, the binding per atom of 12 clusters of four against free atoms moved by at most 0.09 eV (2%). Heaped less flat moved by at most 0.11 eV (10% of its mean size), but for one case whose new search missed the lowest heap, by 2.0 eV."], "members": [{"member": "2 atoms", "r²SCAN+rVV10": 2.62, "PBEsol": 2.74, "rev-vdW-DF2": 2.7, "HSE06+D3(BJ)": 2.53}, {"member": "3 atoms", "r²SCAN+rVV10": 2.38, "PBEsol": 2.43, "rev-vdW-DF2": 2.2}, {"member": "4 atoms", "r²SCAN+rVV10": 3.55, "PBEsol": 3.72, "rev-vdW-DF2": 3.41}, {"member": "5 atoms", "r²SCAN+rVV10": 1.39, "PBEsol": 1.44, "rev-vdW-DF2": 1.34}, {"member": "6 atoms", "note": "Its flat form's atoms differ in height by 1.1 Å, so that form isn't a level layer.", "r²SCAN+rVV10": 2.58, "PBEsol": 2.77, "rev-vdW-DF2": 2.53}], "agreement": {"margin": 0.05, "all methods": {"on_each_member's_sign": {"agree": 5, "disagree": 0}, "on_each_pair's_order": {"agree": 9, "disagree": 0, "too_close_to_tell": 1}}, "PBEsol against r²SCAN+rVV10": {"on_each_member's_sign": {"agree": 5, "disagree": 0}, "on_each_pair's_order": {"agree": 9, "disagree": 0, "too_close_to_tell": 1}, "mean_difference": 0.116, "mean_absolute_difference_as_percent_of_the_mean_size": 4.6, "mean_absolute_difference_in_changes_between_members_as_percent_of_their_mean_size": 8.8}, "rev-vdW-DF2 against r²SCAN+rVV10": {"on_each_member's_sign": {"agree": 5, "disagree": 0}, "on_each_pair's_order": {"agree": 9, "disagree": 0, "too_close_to_tell": 1}, "mean_difference": -0.068, "mean_absolute_difference_as_percent_of_the_mean_size": 4.0, "mean_absolute_difference_in_changes_between_members_as_percent_of_their_mean_size": 13.4}}}]}